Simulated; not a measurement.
{"formula": "BaAuCmSe3", "space_group": "Cmcm", "property": "orbital make-up of the electronic states", "method": {"name": "r²SCAN+rVV10, with Löwdin's projections of the states", "program": "our DFT code", "known_error": "In our tests on 61 crystals, our DFT code and VASP agreed within 0.05 eV on a centre and 1 point on a share nine times in ten, but another choice of orbitals often changes a share by 10 to 60% of itself, and typically moves a centre by 0.1 eV, or by 0.3 for an early metal's d and 0.7 for a metal's p."}, "notes": ["Our DFT code projects the states on free atoms' orbitals, made orthogonal by Löwdin's method, and our own script averages over energy, so counts and shares are approximate.", "A shell's centre is the mean energy of the middle 80% of its filled states, over all its element's atoms, and its marks are the means around their 10% and 90% points. Its count includes its share of the bonds, so a formally empty shell has one too.", "Energies are from the valence-band top, and states are counted down to −12 eV, or −17 for Ba 5p, Cm 6d and Se 4p. A shell may have gaps between its marks, so its centre is a mean and needn't be a level. Weight in a distant band can pull a mark far out, and the centre too.", "In reality the 5f states of Cm are much changed by spin–orbit coupling and by correlation, which are left out, so their figures are only a rough guide.", "The shares of the highest filled and the lowest empty state are means over any states that are degenerate with them. Those within 0.3 eV can differ, since a flatter band nearby can outweigh that state.", "The rest of the states lies in shells that aren't named, such as most elements' outer s, or in no orbital, as between the atoms. Most metals' empty p shells aren't projected on, so their neighbours' counts and shares take in part of that weight.", "The empty d shell of Ba is projected on for the shares, and not for the counts.", "The d shells of Ba and Cm are wide enough to take in part of the neighbours' states, so their weight in the filled states can be too high.", "These states are calculated without spin–orbit coupling, which would split Au 5d, Ba 5p and Se 4p.", "The remaining notes are on the crystal's structure and ground state.", "Nearly all the compounds of Cm from which the hull is built are copies of like elements' compounds, so a missing competing phase is likelier than usual.", "The gap in r²SCAN+rVV10 is typically 20 to 30% too narrow, by our tests.", "r²SCAN+rVV10 can choose the wrong magnetic order, or give one to a crystal that really has none."], "structure": {"cell": {"a": 4.255, "b": 14.132, "c": 10.777}, "sites": [["Ba", "4c", 0, 0.2486, 0.25], ["Au", "4c", 0, 0.5353, 0.25], ["Cm", "4a", 0, 0, 0], ["Se", "4c", 0, 0.9203, 0.25], ["Se", "8f", 0, 0.3597, 0.5525]], "relaxed_in": "r²SCAN+rVV10", "starting_structure": "a guess, made by putting other elements into another crystal's structure, with its cell estimated from like compounds, by learned potentials and a fit to DFT's volumes"}, "values": {"filled_shells": {"Ba 5p": {"electrons_per_atom": 6.0, "centre_eV": -13.03, "lower_mark_eV": -13.7, "upper_mark_eV": -12.2}, "Au 5d": {"electrons_per_atom": 9.6, "centre_eV": -3.83, "lower_mark_eV": -4.9, "upper_mark_eV": -1.3}, "Cm 6d": {"electrons_per_atom": 2.0, "centre_eV": null, "lower_mark_eV": null, "upper_mark_eV": -1.2}, "Cm 5f": {"electrons_per_atom": 7.2, "centre_eV": -3.01, "lower_mark_eV": -3.2, "upper_mark_eV": -2.4}, "Se 4p": {"electrons_per_atom": 4.8, "centre_eV": -2.53, "lower_mark_eV": -4.8, "upper_mark_eV": -0.8}}, "shares_within_0.3_eV_of_the_valence_band_top_percent": {"Se 4p": 68, "Au 5d": 18, "Cm 5f": 7, "Ba 5d": 2, "Cm 6d": 2, "the rest": 2}, "shares_within_0.3_eV_of_the_conduction_band_bottom_percent": {"Cm 6d": 30, "Ba 5d": 27, "Cm 5f": 20, "Se 4p": 7, "Au 5d": 2, "the rest": 14}, "shares_of_the_highest_filled_state_percent": {"Se 4p": 72, "Au 5d": 17, "Cm 5f": 8, "Ba 5d": 2, "the rest": 1}, "shares_of_the_lowest_empty_state_percent": {"Cm 6d": 45, "Ba 5d": 34, "Au 5d": 5, "Se 4p": 4, "Cm 5f": 1, "the rest": 11}}, "ground_state": {"method": "r²SCAN+rVV10", "program": "our DFT code", "energy_above_hull_meV_per_atom": 0, "magnetic_order": "antiferromagnetic"}, "notes_on_the_results": {"notes": ["Part of Cm 6d lies far down, among the s bands, which pull its lower mark down to −12.7 eV, and can pull its centre too, which comes out at −3.87 eV, so neither is given as a value.", "The highest energy at which Ba 5p holds most of the states is −12.85 eV, with no empty range between that and the next filled states."]}, "run_times": {"this_property": ["Our DFT code, r²SCAN+rVV10 single point with density of states, 2 runs (24 atoms, 36 k-points, 336-point k-mesh for the density of states, spin-polarised): 5.1 min each on 16 vCPUs (Intel Xeon).", "Of these, the runs added for the analysis of the shells (methods run: r²SCAN+rVV10) used 82 vCPU-minutes.", "Of these, the runs added for the analysis of the band edges (methods run: r²SCAN+rVV10) used 81 vCPU-minutes.", "A calculation may also rest on runs that weren't added for it."]}}